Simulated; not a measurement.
{"series": "Reactions of WHCl4 in the gas: exchange at W–Cl", "what_changes": "the other molecule", "about": "These values are gathered from the members' own records, and the series may have further members that aren't given here. A pair of members is compared in the methods that have both. The methods disagree on it if two put it in opposite orders, each by more than any stated margin, and it's otherwise too close to tell if one is within that margin. Signs are counted likewise. A percentage is null where the mean size is within the margin. Agreement between methods doesn't show that they're right.", "quantities": [{"quantity": "the reaction's enthalpy at 298 K, in kJ/mol", "methods_and_checks": ["Single points in def2-TZVPD in PySCF, on ωB97X-D3(BJ) structures (or in a few cases ωB97X-V's) that the learned potential OrbMol-v2 proposed, with harmonic thermal terms. Each is one reaction of free molecules in the gas, which was listed by rule, and the pair may react faster in another way. Against measurements on small molecules, ωB97M-V missed three of our five marks. Its reaction enthalpies are off by 7 kJ/mol on average (8%) in 27 cases with no transition metal, which passed, and by 20 (24%) in 14 with one, which missed. Its 16 rates of abstraction are off threefold on average, which passed. Its 12 other rates are off twentyfold, and their changes between like cases by 106%, which missed. The worst are its only two of transition metals: Ti(NMe2)4 with NH3 is ten million times too slow, for no known reason, and Fe(CO)4 with H2, which changes spin, 20,000 times too fast. Its 20 activation energies are off by 7 kJ/mol (42%), which missed. In that order CCSD(T), which lacks that Ti case, is off by 6%, 16%, elevenfold, eightfold and 21%. Four more cases have no calculated rate. Nearly all the rates are of silanes and germanes, and none is of Mo, W, Ru, Rh or Ir, nor of an exchange between centres, a silylation, an addition to an oxo or a transfer of O."], "members": [{"member": "WHCl4 + AlH3 → WH2Cl3 + AlH2Cl", "note": "Its own record has doubts.", "ωB97M-V": -91.7, "PW6B95-D3(BJ)": -81.2, "PBE0-D3(BJ)": -84.6, "r²SCAN-D4": -81.0}, {"member": "WHCl4 + BH3 → WH2Cl3 + BH2Cl", "note": "Its own record has doubts.", "ωB97M-V": -27.5, "PW6B95-D3(BJ)": -19.5, "PBE0-D3(BJ)": -24.4, "r²SCAN-D4": -17.0}, {"member": "WHCl4 + H2 → WH2Cl3 + HCl", "note": "Its own record has doubts.", "ωB97M-V": 59.1, "PW6B95-D3(BJ)": 72.2, "PBE0-D3(BJ)": 64.9, "r²SCAN-D4": 78.1}, {"member": "WHCl4 + SiH4 → WH2Cl3 + SiH3Cl", "note": "Its own record has doubts.", "ωB97M-V": -15.4, "PW6B95-D3(BJ)": -3.9, "PBE0-D3(BJ)": -8.2, "r²SCAN-D4": -0.9}], "agreement": {"margin": 4.0, "all methods": {"on_each_member's_sign": {"agree": 3, "disagree": 0, "too_close_to_tell": 1}, "on_each_pair's_order": {"agree": 6, "disagree": 0}}, "PW6B95-D3(BJ) against ωB97M-V": {"on_each_member's_sign": {"agree": 3, "disagree": 0, "too_close_to_tell": 1}, "on_each_pair's_order": {"agree": 6, "disagree": 0}, "mean_difference": 10.8, "mean_absolute_difference_as_percent_of_the_mean_size": 22.3, "mean_absolute_difference_in_changes_between_members_as_percent_of_their_mean_size": 3.5}, "PBE0-D3(BJ) against ωB97M-V": {"on_each_member's_sign": {"agree": 4, "disagree": 0}, "on_each_pair's_order": {"agree": 6, "disagree": 0}, "mean_difference": 5.8, "mean_absolute_difference_as_percent_of_the_mean_size": 12.0, "mean_absolute_difference_in_changes_between_members_as_percent_of_their_mean_size": 2.9}, "r²SCAN-D4 against ωB97M-V": {"on_each_member's_sign": {"agree": 3, "disagree": 0, "too_close_to_tell": 1}, "on_each_pair's_order": {"agree": 6, "disagree": 0}, "mean_difference": 13.7, "mean_absolute_difference_as_percent_of_the_mean_size": 28.2, "mean_absolute_difference_in_changes_between_members_as_percent_of_their_mean_size": 6.3}}}, {"quantity": "the enthalpy of the fastest path's highest saddle over the free reactants at 298 K, in kJ/mol", "methods_and_checks": ["Single points in def2-TZVPD in PySCF, on ωB97X-D3(BJ) structures (or in a few cases ωB97X-V's) that the learned potential OrbMol-v2 proposed, with harmonic thermal terms. Each is one reaction of free molecules in the gas, which was listed by rule, and the pair may react faster in another way. Against measurements on small molecules, ωB97M-V missed three of our five marks. Its reaction enthalpies are off by 7 kJ/mol on average (8%) in 27 cases with no transition metal, which passed, and by 20 (24%) in 14 with one, which missed. Its 16 rates of abstraction are off threefold on average, which passed. Its 12 other rates are off twentyfold, and their changes between like cases by 106%, which missed. The worst are its only two of transition metals: Ti(NMe2)4 with NH3 is ten million times too slow, for no known reason, and Fe(CO)4 with H2, which changes spin, 20,000 times too fast. Its 20 activation energies are off by 7 kJ/mol (42%), which missed. In that order CCSD(T), which lacks that Ti case, is off by 6%, 16%, elevenfold, eightfold and 21%. Four more cases have no calculated rate. Nearly all the rates are of silanes and germanes, and none is of Mo, W, Ru, Rh or Ir, nor of an exchange between centres, a silylation, an addition to an oxo or a transfer of O."], "members": [{"member": "WHCl4 + H2 → WH2Cl3 + HCl", "note": "Its own record has doubts.", "ωB97M-V": 88.2, "PW6B95-D3(BJ)": 91.2, "PBE0-D3(BJ)": 78.1, "r²SCAN-D4": 79.2}, {"member": "WHCl4 + SiH4 → WH2Cl3 + SiH3Cl", "note": "Its own record has doubts.", "ωB97M-V": 37.6, "PW6B95-D3(BJ)": 34.2, "PBE0-D3(BJ)": 32.5, "r²SCAN-D4": 40.4}], "agreement": {"margin": 4.0, "all methods": {"on_each_member's_sign": {"agree": 2, "disagree": 0}, "on_each_pair's_order": {"agree": 1, "disagree": 0}}, "PW6B95-D3(BJ) against ωB97M-V": {"on_each_member's_sign": {"agree": 2, "disagree": 0}, "on_each_pair's_order": {"agree": 1, "disagree": 0}, "mean_difference": -0.2, "mean_absolute_difference_as_percent_of_the_mean_size": 5.1, "mean_absolute_difference_in_changes_between_members_as_percent_of_their_mean_size": 12.6}, "PBE0-D3(BJ) against ωB97M-V": {"on_each_member's_sign": {"agree": 2, "disagree": 0}, "on_each_pair's_order": {"agree": 1, "disagree": 0}, "mean_difference": -7.6, "mean_absolute_difference_as_percent_of_the_mean_size": 12.1, "mean_absolute_difference_in_changes_between_members_as_percent_of_their_mean_size": 9.9}, "r²SCAN-D4 against ωB97M-V": {"on_each_member's_sign": {"agree": 2, "disagree": 0}, "on_each_pair's_order": {"agree": 1, "disagree": 0}, "mean_difference": -3.1, "mean_absolute_difference_as_percent_of_the_mean_size": 9.4, "mean_absolute_difference_in_changes_between_members_as_percent_of_their_mean_size": 23.3}}}]}